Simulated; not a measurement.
{"material": "Fm-3m Ag(111) on Pbcn BiVO₄(001)", "family": "metals on semiconductors and insulators", "design": {"substrate": "BiVO4 Pbcn", "film": "Ag", "fit": 1}, "method": "One abrupt interface between two stoichiometric slabs in vacuum, at 0 K, with the film strained to the substrate. Indices are on the axes of each space group's standard setting. Each crystal was relaxed beforehand in r²SCAN+rVV10 in VASP. The learned potential PET-MAD ranked its faces and endings, and with D3 chose the arrangement, and but for magnetic metals and some other magnets set the film's thinning and inner displacements and each slab's far face, which DFT holds as they are. r²SCAN+rVV10 in our DFT code (PAW, 480 eV, dipole correction) relaxed up to 6 Å on each side of the interface, and the same atoms of each slab alone, for up to three pairs of endings. The values are those of the pair with the highest work of separation less the cost of its two cuts, which is the potential's less what the bare slabs gain in DFT. Band edges are those of the unstrained bulk crystals in HSE06, plus any spin–orbit shift, lined up by the atoms' potentials in each slab's middle, and followed to the interface along any field there. The spin–orbit shifts of BiVO₄ are HSE06's own, on that build. They're how far the whole zone's edges move, against the mean potential, when the coupling is turned on.", "check_against_measurements": {"summary": "The barriers were compared with published measurements on 249 pairs, whatever face was measured and with a pair's two barriers related by its measured gap, and were 0.45 eV off for electrons and 0.53 for holes (root mean square), with the largest misses on wide gaps. Their differences between two substrates under one metal beat predicting none, though for electrons only narrowly without the gaps of over 5 eV, but those between two metals on one substrate didn't: they were 0.44 eV off against 0.38, though 70% of those measured at 0.2 eV or more had the right sign. The works were compared with those of 62 pairs, mostly from liquid drops on ceramics or glass and then raised by 28% (the median by which the solid metals' calculated surface energies exceed their liquids' measured surface tensions), and were 0.76 J/m² too high on average, most of all on nitrides, SiC and diamond, and their differences were worse than predicting none (1.04 against 0.54 J/m²). The dipole is unchecked. Where two metals' barriers were calculated to differ by 0.65 eV or more, the measured difference was typically a third of that, so a ranking of metals is the calculation's, and may not hold in real contacts. The 25 electron barriers that were calculated at 0.6 eV or less, with 1.5 eV or more for holes, were 0.5 eV too low on average. About a fifth of the library was added after this comparison: most of its magnets, ordered alloys and semimetals, every crystal of over 24 atoms, and those with Pr, Nd or a noble gas. Eleven electron barriers with those metals, seven of them Cr's, were then 0.77 eV off, or 0.43 without Cr on BN, which was 2.2 eV too low. Three more were stopped unfinished.", "properties": {"electron barrier": {"bar": "missed, with an error in a change of substrate of 0.63 eV, against a bar of 0.40 and 1.31 for predicting no change", "least_change_taken_as_resolved": "0.65 eV"}, "hole barrier": {"bar": "missed, with an error in a change of substrate of 0.80 eV, against a bar of 0.40 and 1.71 for predicting no change", "least_change_taken_as_resolved": "0.8 eV"}}, "failed": {"a barrier's change between two metals on one substrate": "an error of 0.44 eV, against a bar of 0.40 and 0.38 for predicting no change", "work of separation": "an error in a change of 1.04 J/m², against a bar of 0.45 and 0.54 for predicting no change"}}, "known_limit": "Against measurements of liquid metals on crystals with a gap, this method's works of separation did worse than predicting no change. They are those of ideal, clean faces, and can be many times the measured ones, above all on diamond, SiC and nitrides.", "warnings": ["Nothing tests how far the two crystals would react in time, or whether this interface could be grown. Other faces, endings or oxygen contents can give very different values."], "caution": "Some of these results are doubtful; see the notes after them.", "substrate": {"formula": "BiVO4", "space_group": "Pbcn", "lattice_lengths_A": [5.014, 11.925, 5.257], "face": "(001)", "cells_in_the_ending": 1, "outer_planes_before_relaxing": "O₄, Bi₂V₂ at 1.1 Å, O₄ at 2.1 Å, O₄ at 2.7 Å", "on_the_relaxed_bare_face": "each element's outermost atom lies at a depth of 0.0 Å for O, 1.1 Å for V and 1.3 Å for Bi", "hse06_gap_eV": 3.38, "r2scan_rvv10_gap_without_spin_orbit_coupling_eV": 2.7, "spin_orbit_coupling_included": true, "bare_ionisation_energy_eV": 8.25, "bare_electron_affinity_eV": 4.86}, "film": {"formula": "Ag", "space_group": "Fm-3m", "lattice_lengths_A": [4.083, 4.083, 4.083], "face": "(111)", "cells_in_the_ending": 1, "outer_planes_before_relaxing": "Ag, Ag at 2.4 Å", "note": "The lattice lengths are the unstrained crystal's, and the bare levels the strained film's.", "bare_work_function_eV": 4.39}, "fit": "8 cells of Ag(111) on 1 of BiVO₄(001), with [1-21] along [100], in 59.8 Å² and 124 atoms; the film is strained by +3.3% and +0.3% in the plane and −1.2% along its normal", "values": {"electron_barrier_eV": 0.26, "hole_barrier_eV": 3.13, "work_of_separation_J_per_m2": 0.69, "shortest_distance_across_A": 2.36, "interface_dipole_eV": -0.73}, "standard_errors": {"electron_barrier_eV": 0.2, "hole_barrier_eV": 0.2, "interface_dipole_eV": 0.2}, "definitions": {"electron_barrier_eV": "The substrate's conduction edge less the Fermi level.", "hole_barrier_eV": "The Fermi level less the substrate's valence edge.", "work_of_separation_J_per_m2": "The energy to part the interface into two relaxed slabs, with the film still strained.", "shortest_distance_across_A": "The shortest distance between an atom of the substrate and one of the film.", "interface_dipole_eV": "How far joining raises the film's levels against the substrate's, from where a common vacuum level puts them.", "standard_errors": "Rough allowances for tied endings, a field in a slab, charge in r²SCAN's bands or a semimetal's gap on the k-mesh. They aren't statistical, and leave out the method's own error."}, "search": ["the learned potential PET-MAD, with D3's dispersion, relaxed 32 placings, and has a work of separation of 0.84 J/m² for this one", "BiVO₄ ends, before relaxing and in one cell of its face, in O₄, Bi₂V₂ at 1.1 Å, O₄ at 2.1 Å, O₄ at 2.7 Å"], "other_endings": [], "bonding": "shortest distance across 2.36 Å (Ag–O, the film's atom first); contacts within 1.17 times their covalent radii and 0.7 Å of both atoms' shortest: Ag–O 6.7 per nm² at 2.36–2.37 Å", "structure": {"cell_A": [[5.014, 0.0, 0.0], [0.0, 11.925, 0.0], [0.0, 0.0, 43.2]], "symbols": "O O O O Bi Bi V V O O O O O O O O Bi Bi V V O O O O O O O O Bi Bi V V O O O O O O O O Bi Bi V V O O O O O O O O Bi Bi V V O O O O O O O O Bi Bi V V O O O O O O O O Bi Bi V V O O O O Ag Ag Ag Ag Ag Ag Ag Ag Ag Ag Ag Ag Ag Ag Ag Ag Ag Ag Ag Ag Ag Ag Ag Ag Ag Ag Ag Ag Ag Ag Ag Ag Ag Ag Ag Ag Ag Ag Ag Ag", "substrate_atoms": 84, "positions_from_the_learned_potential_A": [[0.52, 3.66, 6.87], [1.99, 9.62, 6.87], [3.49, 11.91, 7.19], [4.02, 5.94, 7.19], [4.91, 1.34, 8.16], [2.61, 7.29, 8.16], [4.99, 4.73, 7.95], [2.53, 10.7, 7.95], [1.39, 5.55, 8.77], [1.12, 11.51, 8.77], [3.37, 9.72, 9.12], [4.15, 3.76, 9.12], [1.72, 2.33, 9.65], [0.78, 8.29, 9.65], [3.68, 6.49, 9.89], [3.84, 0.53, 9.89], [4.99, 10.51, 10.63], [2.54, 4.54, 10.63], [0.01, 7.3, 10.76], [2.5, 1.33, 10.76], [1.26, 0.43, 11.58], [1.24, 6.39, 11.58], [4.3, 8.36, 11.84], [3.21, 2.4, 11.84], [0.73, 3.66, 12.25], [1.78, 9.62, 12.25], [3.79, 11.52, 12.46], [3.74, 5.56, 12.46], [0.0, 1.41, 13.33], [2.51, 7.38, 13.33], [0.0, 4.7, 13.33], [2.51, 10.66, 13.33], [1.28, 5.56, 14.21], [1.23, 11.52, 14.21], [3.24, 9.62, 14.44], [4.28, 3.65, 14.44], [1.77, 2.31, 14.86], [0.74, 8.27, 14.86], [3.74, 6.37, 15.09], [3.79, 0.4, 15.09], [0.0, 10.51, 15.96], [2.51, 4.55, 15.96], [0.0, 7.22, 15.96], [2.51, 1.26, 15.96], [1.23, 0.4, 16.84], [1.28, 6.37, 16.84], [4.28, 8.27, 17.06], [3.24, 2.31, 17.06], [0.74, 3.65, 17.49], [1.77, 9.62, 17.49], [3.79, 11.52, 17.72], [3.74, 5.56, 17.72], [0.0, 1.41, 18.59], [2.51, 7.38, 18.59], [0.0, 4.7, 18.59], [2.51, 10.66, 18.59], [1.29, 5.54, 19.52], [1.22, 11.5, 19.52], [3.27, 9.64, 19.7], [4.26, 3.68, 19.7], [1.8, 2.37, 20.16], [0.71, 8.33, 20.17], [3.78, 6.35, 20.37], [3.74, 0.39, 20.38], [4.99, 10.5, 21.19], [2.54, 4.54, 21.19], [0.0, 7.25, 21.23], [2.5, 1.28, 21.23], [1.16, 0.5, 22.1], [1.35, 6.46, 22.1], [4.2, 8.23, 22.34], [3.32, 2.27, 22.34], [0.85, 3.66, 22.88], [1.66, 9.63, 22.87], [3.8, 11.52, 23.12], [3.72, 5.56, 23.12], [5.0, 1.39, 23.75], [2.52, 7.35, 23.75], [0.04, 4.72, 23.95], [2.46, 10.69, 23.95], [1.08, 5.85, 24.75], [1.44, 11.82, 24.75], [3.12, 9.64, 25.09], [4.4, 3.68, 25.09], [3.07, 3.09, 36.33], [1.37, 3.09, 34.01], [2.17, 4.58, 31.71], [2.96, 3.09, 29.4], [1.26, 3.07, 27.11], [3.07, 6.07, 36.33], [1.37, 6.07, 34.01], [2.17, 7.56, 31.71], [2.96, 6.07, 29.39], [1.26, 6.11, 27.08], [0.56, 4.58, 36.33], [3.88, 4.58, 34.01], [4.68, 6.07, 31.71], [0.46, 4.59, 29.39], [3.71, 4.61, 27.12], [3.07, 9.05, 36.33], [1.37, 9.05, 34.01], [2.17, 10.54, 31.71], [2.98, 9.06, 29.41], [1.26, 9.04, 27.11], [0.56, 7.56, 36.33], [3.88, 7.56, 34.01], [4.68, 9.05, 31.71], [0.47, 7.56, 29.4], [3.78, 7.55, 27.09], [3.07, 0.11, 36.33], [1.37, 0.11, 34.01], [2.17, 1.6, 31.71], [2.97, 0.1, 29.39], [1.25, 0.15, 27.08], [0.56, 10.54, 36.33], [3.88, 10.54, 34.01], [4.68, 0.11, 31.71], [0.47, 10.55, 29.39], [3.81, 10.57, 27.12], [0.56, 1.6, 36.33], [3.88, 1.6, 34.01], [4.68, 3.09, 31.71], [0.46, 1.59, 29.4], [3.76, 1.59, 27.09]], "relaxed_positions_A": [[0.52, 3.66, 6.87], [1.99, 9.62, 6.87], [3.49, 11.91, 7.19], [4.02, 5.94, 7.19], [4.91, 1.34, 8.16], [2.61, 7.29, 8.16], [4.99, 4.73, 7.95], [2.53, 10.7, 7.95], [1.39, 5.55, 8.77], [1.12, 11.51, 8.77], [3.37, 9.72, 9.12], [4.15, 3.76, 9.12], [1.72, 2.33, 9.65], [0.78, 8.29, 9.65], [3.68, 6.49, 9.89], [3.84, 0.53, 9.89], [4.99, 10.51, 10.63], [2.54, 4.54, 10.63], [0.01, 7.3, 10.76], [2.5, 1.33, 10.76], [1.26, 0.43, 11.58], [1.24, 6.39, 11.58], [4.3, 8.36, 11.84], [3.21, 2.4, 11.84], [0.73, 3.66, 12.25], [1.78, 9.62, 12.25], [3.79, 11.52, 12.46], [3.74, 5.56, 12.46], [0.0, 1.41, 13.33], [2.51, 7.38, 13.33], [0.0, 4.7, 13.33], [2.51, 10.66, 13.33], [1.28, 5.56, 14.21], [1.23, 11.52, 14.21], [3.24, 9.62, 14.44], [4.28, 3.65, 14.44], [1.77, 2.31, 14.86], [0.74, 8.27, 14.86], [3.74, 6.37, 15.09], [3.79, 0.4, 15.09], [0.0, 10.51, 15.96], [2.51, 4.55, 15.96], [0.0, 7.22, 15.96], [2.51, 1.26, 15.96], [1.23, 0.4, 16.84], [1.28, 6.37, 16.84], [4.28, 8.27, 17.06], [3.24, 2.31, 17.06], [0.74, 3.65, 17.49], [1.77, 9.62, 17.49], [3.79, 11.52, 17.72], [3.74, 5.56, 17.72], [0.0, 1.41, 18.59], [2.51, 7.38, 18.59], [0.0, 4.7, 18.59], [2.51, 10.66, 18.59], [1.27, 5.56, 19.49], [1.23, 11.52, 19.49], [3.24, 9.62, 19.68], [4.28, 3.65, 19.68], [1.79, 2.36, 20.12], [0.72, 8.32, 20.12], [3.75, 6.37, 20.35], [3.77, 0.4, 20.35], [5.03, 10.5, 21.23], [2.49, 4.54, 21.23], [-0.01, 7.25, 21.2], [2.51, 1.28, 21.2], [1.2, 0.46, 22.08], [1.31, 6.42, 22.08], [4.21, 8.25, 22.31], [3.31, 2.29, 22.31], [0.85, 3.71, 22.79], [1.66, 9.67, 22.79], [3.85, 11.53, 23.1], [3.67, 5.57, 23.1], [5.01, 1.4, 23.76], [2.51, 7.36, 23.76], [0.04, 4.75, 23.89], [2.47, 10.72, 23.89], [1.05, 5.87, 24.72], [1.45, 11.83, 24.72], [3.08, 9.66, 25.02], [4.43, 3.7, 25.02], [3.07, 3.09, 36.32], [1.37, 3.09, 34.0], [2.17, 4.58, 31.7], [2.97, 3.09, 29.37], [1.26, 3.07, 27.09], [3.07, 6.07, 36.32], [1.37, 6.07, 34.0], [2.17, 7.56, 31.7], [2.97, 6.07, 29.37], [1.27, 6.1, 27.07], [0.56, 4.58, 36.32], [3.87, 4.58, 34.0], [4.68, 6.07, 31.7], [0.46, 4.59, 29.36], [3.71, 4.6, 27.09], [3.07, 9.05, 36.32], [1.37, 9.05, 34.0], [2.17, 10.54, 31.7], [2.98, 9.05, 29.38], [1.26, 9.03, 27.09], [0.56, 7.56, 36.32], [3.87, 7.56, 34.0], [4.68, 9.05, 31.7], [0.46, 7.56, 29.38], [3.77, 7.54, 27.05], [3.07, 0.11, 36.32], [1.37, 0.11, 34.0], [2.17, 1.6, 31.7], [2.97, 0.09, 29.37], [1.24, 0.15, 27.07], [0.56, 10.54, 36.32], [3.87, 10.54, 34.0], [4.68, 0.11, 31.7], [0.48, 10.54, 29.36], [3.81, 10.56, 27.09], [0.56, 1.6, 36.32], [3.87, 1.6, 34.0], [4.68, 3.09, 31.7], [0.46, 1.6, 29.38], [3.75, 1.58, 27.05]], "largest_force_eV_per_A": 0.058}, "notes_on_the_results": {"warnings": ["The Fermi level has reached r²SCAN's own conduction band, whose carriers hold it back, so the barriers are less sure. The edges are read just behind the relaxed atoms.", "The comparison with measurements had no search of the whole zone, and took every spin–orbit shift from r²SCAN, so it doesn't test how the edges of BiVO₄ are found here."]}, "run_times": ["structure search with the learned potential PET-MAD and D3 (124 atoms): 354 s on 16 vCPUs (AMD EPYC).", "r²SCAN+rVV10 potentials and edges of a bulk crystal in our DFT code (24 atoms): 9 s on 16 vCPUs (AMD EPYC).", "HSE06 band edges of a bulk crystal in our DFT code (24 atoms): 12 s on 60 vCPUs (AMD EPYC).", "r²SCAN+rVV10 relaxation of a slab in our DFT code, 3 runs (40 to 124 atoms): 38 to 457 s each on 16 vCPUs (AMD EPYC).", "r²SCAN+rVV10 single point of a slab in our DFT code, 3 runs (40 to 124 atoms): 49 to 696 s each on 16 vCPUs (AMD EPYC, Intel Xeon).", "HSE06 band edges of BiVO₄, at listed points and over the zone, in our DFT code (24 atoms): 27 s on 16 vCPUs (AMD EPYC).", "HSE06 band edges of BiVO₄ over the zone, without and with spin–orbit coupling, each started from r²SCAN, in our DFT code (24 atoms): 334 s on 16 vCPUs (Intel Xeon)."]}